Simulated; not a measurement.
{"formula": "SrCa6O(PO4)4", "space_group": "R-3m", "property": "band gap", "method": {"name": "HSE06, without phonons or spin–orbit coupling, but for the values that name the coupling", "program": "dft"}, "notes": ["Coordinates of k are in the reciprocal axes of the conventional cell."], "values": {"band_gap_eV": 5.95, "gap_type": "direct", "valence_top_at": "Γ", "conduction_bottom_at": "Γ", "least_direct_gap_eV": 5.95, "band_gap_with_spin_orbit_eV": 5.95}, "structure": {"cell": {"a": 7.046, "c": 25.005}, "sites": [["Sr", "3a", 0, 0, 0], ["Ca", "18h", 0.1556, 0.8444, 0.4358], ["P", "6c", 0, 0, 0.1323], ["P", "6c", 0, 0, 0.3177], ["O", "3b", 0, 0, 0.5], ["O", "6c", 0, 0, 0.1942], ["O", "6c", 0, 0, 0.3798], ["O", "18h", 0.1191, 0.8809, 0.1133], ["O", "18h", 0.1186, 0.8814, 0.7039]], "relaxed_in": "r²SCAN", "starting_structure": "a guess, made by putting other elements into another crystal's structure, and relaxing or resizing it with learned potentials"}, "ground_state": {"method": "r²SCAN", "program": "dft", "energy_above_hull_meV_per_atom": 0, "band_gap_eV": 4.89, "magnetic_order": "none"}, "notes_on_the_results": {"notes": ["The valence bands are as high at the zone-boundary point k = (0.5, 0, 0.5), to within 0.01 eV.", "Spin–orbit coupling doesn't change the gap in r²SCAN on this structure, and so is taken not to change HSE06's."], "on_the_method": {"known_error": "In our tests on crystals other than halides to which it gave 4 to 6 eV, HSE06 missed 14 measured band gaps by 0.4 eV on average, nearly always too narrow, and 28 edges of absorption by as much, either way."}}, "run_times": {"this_property": ["HSE06 single point with band energies (28 atoms, 16 k-points, bands at 2 k-points): 25 s on 16 vCPUs (AMD EPYC).", "r²SCAN+SOC single point with band energies (28 atoms, 36 k-points, with a search for the band edges over many further k-points): 29 s on 16 vCPUs (AMD EPYC).", "Together these used 14 vCPU-minutes.", "Of these, the runs added for a study of the band edges with spin–orbit coupling (methods run: r²SCAN+SOC) used 7.7 vCPU-minutes.", "A calculation may also rest on runs that weren't added for it."]}}